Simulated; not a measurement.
{"material": "amorphous Si₈₆Al₁₄ oxide", "family": "silicate, aluminate and oxynitride glasses", "design": {"Al": 14, "Mg": 0, "Sr": 0, "La": 0, "Y": 0, "Sc": 0, "Ta": 0, "Ti": 0, "nitrogen": 0}, "nominal_atomic_percent": {"Si": 29.35, "Al": 4.78, "O": 65.87}, "method": "One small cell of this glass, which a learned potential quenched from the melt. r²SCAN in the DFT code relaxed the atoms without spin, in a cell whose volume the potential had set, and HSE06 was run on the result. A gap lies between a cell's highest filled and lowest empty levels at Γ, so tail and defect states count. The formation energy is from the elements' crystals and O₂ and N₂ molecules, with no correction. The quench is many orders of magnitude faster than any real melt's, and the glass has no hydrogen or pores, so a deposited film may be denser or lighter. This composition may crystallise or unmix when it is really melted.", "check_against_measurements": "None of these values has been checked against measurements.", "atoms_in_the_cell": {"Al": 4, "O": 54, "Si": 24}, "shows_crystalline_order": false, "formation_energy_ev_per_atom": -2.902, "r2scan_gap_ev": 5.194, "hse06_gap_ev": 6.304, "relaxation": {"converged": true, "steps": 6, "energy_change_ev": -0.092, "largest_force_left_ev_per_angstrom": 0.016}, "structure_from_the_learned_potential": {"cubic_cell_side_angstrom": 10.701, "positions_angstrom": {"Al": [[0.097, 6.896, 1.62], [1.166, 1.773, 3.414], [4.301, 1.604, 3.218], [4.451, 1.905, 8.448]], "O": [[1.491, 7.899, 7.106], [9.432, 3.713, 0.893], [7.522, 8.692, 7.156], [4.763, 0.596, 4.577], [5.566, 8.542, 9.354], [2.186, 6.516, 9.394], [0.957, 3.221, 2.416], [10.02, 9.054, 7.917], [4.744, 10.076, 7.134], [4.755, 4.817, 5.522], [0.336, 5.358, 8.234], [7.735, 0.187, 8.856], [1.73, 6.629, 1.836], [7.125, 4.188, 10.108], [9.329, 10.474, 0.463], [6.622, 10.077, 0.399], [4.247, 7.317, 1.735], [3.127, 8.859, 8.795], [8.708, 1.698, 6.996], [8.187, 7.685, 4.797], [6.286, 6.617, 6.291], [9.341, 4.16, 6.784], [4.58, 3.099, 9.687], [9.293, 3.003, 9.148], [1.548, 1.843, 5.099], [5.51, 5.008, 8.18], [8.152, 8.366, 9.718], [0.517, 2.322, 7.467], [6.62, 7.322, 0.911], [3.797, 6.714, 7.258], [1.196, 9.96, 1.161], [8.866, 6.618, 7.864], [4.643, 0.305, 9.607], [7.699, 1.822, 0.236], [1.224, 10.554, 6.804], [10.55, 8.814, 5.293], [2.66, 0.786, 2.804], [3.318, 6.041, 3.811], [5.155, 1.297, 1.666], [6.071, 1.954, 7.821], [10.559, 0.756, 2.772], [10.488, 6.544, 10.667], [2.631, 8.74, 3.099], [5.855, 8.906, 5.073], [3.867, 9.864, 1.06], [4.136, 3.319, 3.482], [0.412, 1.713, 0.363], [3.054, 1.692, 7.446], [6.913, 0.286, 6.115], [10.043, 7.264, 3.094], [10.266, 6.264, 5.641], [1.101, 4.277, 10.581], [5.629, 5.413, 2.818], [5.044, 5.402, 0.144]], "Si": [[7.33, 1.046, 7.469], [4.533, 9.582, 8.643], [1.646, 1.442, 6.667], [9.795, 7.501, 4.665], [0.338, 3.268, 0.926], [2.641, 7.437, 8.14], [6.97, 7.969, 5.796], [8.372, 3.245, 10.444], [5.046, 5.756, 6.822], [9.7, 2.798, 7.592], [6.734, 8.41, 10.448], [10.678, 0.376, 1.211], [2.957, 7.162, 2.68], [4.464, 4.843, 3.899], [5.425, 6.281, 1.43], [2.564, 9.995, 2.059], [8.67, 8.194, 8.173], [0.835, 5.673, 9.761], [0.489, 9.134, 6.766], [5.538, 4.378, 9.688], [5.488, 10.385, 5.663], [9.907, 5.631, 7.103], [7.987, 0.33, 10.451], [5.024, 0.156, 0.586]]}}, "structure_relaxed_by_dft": {"cubic_cell_side_angstrom": 10.701, "positions_angstrom": {"Al": [[0.052, 6.863, 1.652], [1.152, 1.774, 3.414], [4.301, 1.61, 3.222], [4.476, 1.922, 8.417]], "O": [[1.443, 7.902, 7.148], [9.449, 3.717, 0.888], [7.491, 8.686, 7.187], [4.783, 0.609, 4.585], [5.567, 8.538, 9.347], [2.168, 6.548, 9.431], [0.971, 3.213, 2.397], [9.992, 9.082, 7.938], [4.789, 10.116, 7.145], [4.732, 4.798, 5.529], [0.326, 5.374, 8.255], [7.778, 0.209, 8.836], [1.679, 6.57, 1.874], [7.142, 4.176, 10.087], [9.352, 10.461, 0.442], [6.64, 10.08, 0.381], [4.174, 7.267, 1.677], [3.139, 8.863, 8.768], [8.755, 1.709, 6.966], [8.174, 7.659, 4.842], [6.249, 6.623, 6.316], [9.344, 4.18, 6.792], [4.596, 3.072, 9.7], [9.309, 2.988, 9.142], [1.57, 1.832, 5.092], [5.477, 4.977, 8.174], [8.148, 8.339, 9.739], [0.55, 2.363, 7.456], [6.585, 7.339, 0.928], [3.753, 6.689, 7.263], [1.214, 9.95, 1.132], [8.867, 6.639, 7.849], [4.654, 0.305, 9.61], [7.733, 1.815, 0.225], [1.213, 10.568, 6.825], [10.518, 8.832, 5.321], [2.671, 0.779, 2.784], [3.307, 6.042, 3.817], [5.168, 1.313, 1.657], [6.106, 1.963, 7.816], [10.576, 0.745, 2.746], [10.464, 6.528, 10.694], [2.613, 8.718, 3.074], [5.849, 8.905, 5.092], [3.887, 9.857, 1.068], [4.12, 3.322, 3.481], [0.412, 1.707, 0.335], [3.077, 1.691, 7.42], [6.963, 0.284, 6.084], [10.018, 7.302, 3.114], [10.289, 6.277, 5.653], [1.111, 4.28, 10.578], [5.606, 5.418, 2.815], [5.059, 5.383, 0.133]], "Si": [[7.367, 1.065, 7.434], [4.542, 9.59, 8.637], [1.655, 1.453, 6.663], [9.781, 7.51, 4.696], [0.358, 3.256, 0.91], [2.62, 7.436, 8.15], [6.95, 7.965, 5.829], [8.396, 3.241, 10.441], [5.013, 5.743, 6.828], [9.724, 2.821, 7.587], [6.721, 8.416, 10.457], [10.701, 0.376, 1.191], [2.919, 7.135, 2.677], [4.443, 4.843, 3.909], [5.396, 6.269, 1.427], [2.57, 9.985, 2.052], [8.661, 8.203, 8.181], [0.826, 5.678, 9.779], [0.465, 9.152, 6.787], [5.555, 4.354, 9.682], [5.525, 10.397, 5.655], [9.915, 5.649, 7.106], [8.021, 0.331, 10.425], [5.025, 0.176, 0.581]]}}, "run_times": ["a learned potential's quench at 7 K/ps in LAMMPS, 4 melts to a run, 4 runs (399 to 401 atoms): 5,359 to 5,476 s each on 4 vCPUs (AMD EPYC).", "a learned potential's quench of 6 small cells in LAMMPS (79 atoms): 321 s on 4 vCPUs (AMD EPYC).", "r²SCAN relaxation, 6 runs (79 to 82 atoms): 33 to 102 s each on 16 vCPUs (Intel Xeon).", "r²SCAN single point, 6 runs (79 to 82 atoms): 6 to 10 s each on 16 vCPUs (AMD EPYC).", "HSE06 single point, 6 runs (79 to 82 atoms): 14 to 22 s each on 16 vCPUs (AMD EPYC, Intel Xeon)."]}